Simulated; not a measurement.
{"formula": "MgSb2F12", "space_group": "C2", "property": "dielectric response", "method": {"name": "r²SCAN perturbation theory for the field, and r²SCAN+rVV10 finite displacements for the vibrations, at 0 K", "program": "dft", "known_error": "In our tests against measurements, in r²SCAN, electronic permittivities of main-group and closed-shell compounds were typically 4% too high (65 crystals), and static ones under 20 were 4% off (85, mostly measured at room temperature)."}, "notes": ["The indices and the reflectance, at normal incidence, hold well below the gap and above the vibrations, and the polarisability is by Clausius and Mossotti's relation. A single permittivity is a mean over directions, and the single index and the reflectance follow from the mean electronic permittivity. The principal indices are listed lowest first, and the birefringence is their spread.", "Tensors have x along a and y in the plane of a and b, and a Born tensor is that of the atom at its site's listed position, with a row for each direction of the field. An element's sites are numbered in the structure's order.", "The listed frequencies are harmonic, at Γ and transverse, with each degenerate set given once. Stability away from Γ wasn't calculated.", "The static permittivity is for a cell that keeps its shape, so it leaves out any part from a piezoelectric strain.", "The values leave out spin–orbit coupling.", "The remaining notes are on the crystal's structure and ground state.", "The gap of a halide in r²SCAN+rVV10 is typically 25 to 35% too narrow, by our tests."], "caution": "The crystal's structure or ground state is in some doubt; see the notes after the results.", "values": {"static_permittivity": 4.44, "electronic_permittivity": 2.12, "ionic_permittivity": 2.31, "refractive_index": 1.46, "principal_refractive_indices": [1.452, 1.46, 1.46], "birefringence": 0.008, "reflectance_below_the_gap": 0.035, "electronic_polarisability_Å3_per_formula_unit": 12.3, "static_permittivity_tensor": [[4.41, 0, 0.03], [0, 4.42, 0], [0.03, 0, 4.48]], "electronic_permittivity_tensor": [[2.13, 0, 0], [0, 2.13, 0], [0, 0, 2.11]], "born_charges_e": [{"site": "Mg", "mean": 2.23, "tensor": [[2.18, 0, 0], [0, 2.17, 0], [0, 0, 2.33]]}, {"site": "Sb", "mean": 4.12, "tensor": [[4.15, 0.05, -0.05], [-0.05, 4.14, 0], [-0.03, 0, 4.07]]}, {"site": "F1", "mean": -0.98, "tensor": [[-0.71, -0.12, -0.1], [-0.08, -1.19, -0.42], [-0.07, -0.42, -1.04]]}, {"site": "F2", "mean": -0.98, "tensor": [[-0.99, 0.24, -0.31], [0.28, -0.91, 0.3], [-0.33, 0.27, -1.04]]}, {"site": "F3", "mean": -0.98, "tensor": [[-1.16, -0.18, 0.42], [-0.14, -0.74, 0.12], [0.4, 0.15, -1.04]]}, {"site": "F4", "mean": -0.78, "tensor": [[-0.98, 0, 0.19], [0, -0.6, 0.01], [0.19, 0.01, -0.77]]}, {"site": "F5", "mean": -0.76, "tensor": [[-0.7, 0.17, -0.08], [0.15, -0.89, 0.12], [-0.08, 0.13, -0.68]]}, {"site": "F6", "mean": -0.76, "tensor": [[-0.7, -0.16, -0.06], [-0.16, -0.89, -0.13], [-0.07, -0.14, -0.68]]}], "infrared_active_frequencies_cm-1": [66, 70, 108, 113, 117, 138, 140, 152, 168, 178, 189, 197, 204, 216, 232, 238, 241, 251, 255, 265, 278, 279, 293, 297, 307, 308, 335, 367, 368, 397, 495, 495, 516, 516, 589, 624, 683, 685, 695, 696, 696, 716], "permittivity_that_each_adds": [0.02, 0.01, 0.0, 0.07, 0.08, 0.03, 0.02, 0.03, 0.0, 0.01, 0.01, 0.03, 0.03, 0.13, 0.39, 0.01, 0.01, 0.36, 0.33, 0.0, 0.04, 0.03, 0.02, 0.0, 0.01, 0.01, 0.0, 0.08, 0.08, 0.02, 0.04, 0.03, 0.04, 0.04, 0.14, 0.0, 0.06, 0.0, 0.0, 0.06, 0.03, 0.0], "other_optical_frequencies_cm-1": [], "highest_polar_longitudinal_frequency_cm-1": 733}, "structure": {"cell": {"a": 4.894, "b": 8.456, "c": 9.285, "beta": 100.61}, "sites": [["Mg", "2a", 0, 0, 0], ["Sb", "4c", 0.0932, 0.6668, 0.2653], ["F", "4c", 0.0931, 0.8254, 0.8723], ["F", "4c", 0.1255, 0.5188, 0.872], ["F", "4c", 0.1487, 0.1558, 0.8724], ["F", "4c", 0.1986, 0.6712, 0.6326], ["F", "4c", 0.202, 0.3289, 0.6339], ["F", "4c", 0.2149, 0.0009, 0.6329]], "relaxed_in": "r²SCAN+rVV10", "starting_structure": "a guess, made by putting other elements into another crystal's structure, and relaxing or resizing it with learned potentials"}, "ground_state": {"method": "r²SCAN+rVV10", "program": "dft", "energy_above_hull_meV_per_atom": 9, "magnetic_order": "none"}, "notes_on_the_results": {"notes": ["Light that passes straight through the layers has indices of 1.460 and 1.460, which differ by 0.000.", "For a field straight across the layers the static permittivity is 4.48. Of the 2.31 that the ions add to the mean permittivity, 0.39 comes from the vibration at 232 cm⁻¹ (kinetic energy 78% F and 21% Sb), 0.36 from that at 251 cm⁻¹ (77% F and 23% Sb) and 0.33 from that at 255 cm⁻¹ (77% F and 23% Sb). The lowest vibration that adds 0.1 or more is at 216 cm⁻¹ (85% F and 14% Mg), and adds 0.13. The polar vibrations' mean frequency, weighted by what each adds and taken over inverse squares, is 232 cm⁻¹. That leaves out those under 113 cm⁻¹, which together add only 0.03.", "The lowest optical vibration's kinetic energy is 52% F and 48% Sb, and the highest one's 83% F and 17% Sb.", "The remaining notes are on the crystal's structure and ground state.", "The crystal's relaxation began in space group P1 with 15 atoms in the primitive cell, and ended within 0.03 Å of the higher symmetry of space group C2.", "The crystal lies 9 meV per atom above another structure of this formula, one built by analogy with a form of MnSb₂F₁₂, in space group P-1."]}, "run_times": {"this_property": ["r²SCAN+rVV10 finite-difference Γ-point phonons with their ground state (15 atoms, 60 k-points): 5.3 min on 16 vCPUs (Intel Xeon).", "r²SCAN DFPT permittivity and Born charges with their ground state (15 atoms, 60 k-points, further k-points of its own for the field's response): 9 s on 16 vCPUs (AMD EPYC).", "Together these used 87 vCPU-minutes."]}}